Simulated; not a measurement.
{"material": "Pnma Ni₂Si(100) on Aea2 Si₂CN₄(100)", "family": "metals on semiconductors and insulators", "design": {"substrate": "Si2CN4", "film": "Ni2Si", "fit": 1}, "method": "One abrupt interface between two stoichiometric slabs in vacuum, at 0 K, with the film strained to the substrate. Indices are on the axes of each space group's standard setting. Each crystal was relaxed beforehand in r²SCAN+rVV10 in VASP. The learned potential PET-MAD ranked its faces and endings, and with D3 chose the arrangement, and but for magnetic metals and some other magnets set the film's thinning and inner displacements and each slab's far face, which DFT holds as they are. r²SCAN+rVV10 in our DFT code (PAW, 480 eV, dipole correction) relaxed up to 6 Å on each side of the interface, and the same atoms of each slab alone, for up to three pairs of endings. The values are those of the pair with the highest work of separation less the cost of its two cuts, which is the potential's less what the bare slabs gain in DFT. Band edges are those of the unstrained bulk crystals in HSE06, plus any spin–orbit shift from r²SCAN in VASP, lined up by the atoms' potentials in each slab's middle, and followed to the interface along any field there.", "check_against_measurements": {"summary": "The barriers were compared with published measurements on 249 pairs, whatever face was measured and with a pair's two barriers related by its measured gap, and were 0.45 eV off for electrons and 0.53 for holes (root mean square), with the largest misses on wide gaps. Their differences between two substrates under one metal beat predicting none, though for electrons only narrowly without the gaps of over 5 eV, but those between two metals on one substrate didn't: they were 0.44 eV off against 0.38, though 70% of those measured at 0.2 eV or more had the right sign. The works were compared with those of 62 pairs, mostly from liquid drops on ceramics or glass and then raised by 28% (the median by which the solid metals' calculated surface energies exceed their liquids' measured surface tensions), and were 0.76 J/m² too high on average, most of all on nitrides, SiC and diamond, and their differences were worse than predicting none (1.04 against 0.54 J/m²). The dipole is unchecked. Where two metals' barriers were calculated to differ by 0.65 eV or more, the measured difference was typically a third of that, so a ranking of metals is the calculation's, and may not hold in real contacts. The 25 electron barriers that were calculated at 0.6 eV or less, with 1.5 eV or more for holes, were 0.5 eV too low on average. About a fifth of the library was added after this comparison: most of its magnets, ordered alloys and semimetals, every crystal of over 24 atoms, and those with Pr, Nd or a noble gas. Eleven electron barriers with those metals, seven of them Cr's, were then 0.77 eV off, or 0.43 without Cr on BN, which was 2.2 eV too low. Three more were stopped unfinished.", "properties": {"electron barrier": {"bar": "missed, with an error in a change of substrate of 0.63 eV, against a bar of 0.40 and 1.31 for predicting no change", "least_change_taken_as_resolved": "0.65 eV"}, "hole barrier": {"bar": "missed, with an error in a change of substrate of 0.80 eV, against a bar of 0.40 and 1.71 for predicting no change", "least_change_taken_as_resolved": "0.8 eV"}}, "failed": {"a barrier's change between two metals on one substrate": "an error of 0.44 eV, against a bar of 0.40 and 0.38 for predicting no change", "work of separation": "an error in a change of 1.04 J/m², against a bar of 0.45 and 0.54 for predicting no change"}}, "known_limit": "Against measurements of liquid metals on crystals with a gap, this method's works of separation did worse than predicting no change. They are those of ideal, clean faces, and can be many times the measured ones, above all on diamond, SiC and nitrides. Our DFT code often warns that a k-mesh, which is shifted off Γ, lacks the crystal's symmetry. For 107 bulk crystals with that warning, the HSE06 gaps were within 0.1 eV of VASP's. Its effect on the slabs is untested.", "warnings": ["Nothing tests how far the two crystals would react in time, or whether this interface could be grown. Other faces, endings or oxygen contents can give very different values."], "caution": "Some of these results are doubtful; see the notes after them.", "substrate": {"formula": "Si2CN4", "space_group": "Aea2", "lattice_lengths_A": [5.447, 13.937, 4.835], "face": "(100)", "cells_in_the_ending": 1, "outer_planes_before_relaxing": "SiN, CN₂ at 0.7 Å, SiN at 1.3 Å, SiN at 2.8 Å", "on_the_relaxed_bare_face": "each element's outermost atom lies at a depth of 0.0 Å for N, 0.4 Å for C and 0.5 Å for Si", "hse06_gap_eV": 5.77, "r2scan_rvv10_gap_without_spin_orbit_coupling_eV": 4.9, "spin_orbit_coupling_included": false, "bare_ionisation_energy_eV": 7.69, "bare_electron_affinity_eV": 1.92}, "film": {"formula": "Ni2Si", "space_group": "Pnma", "lattice_lengths_A": [4.913, 3.698, 6.996], "face": "(100)", "cells_in_the_ending": 1, "outer_planes_before_relaxing": "Ni, Ni at 0.4 Å, NiSi at 1.1 Å, NiSi at 1.7 Å", "on_the_relaxed_bare_face": "each element's outermost atom lies at a depth of 0.0 Å for Ni and 0.8 Å for Si", "note": "The lattice lengths are the unstrained crystal's, and the bare levels the strained film's.", "bare_work_function_eV": 4.63}, "fit": "4 cells of Ni₂Si(100) on 3 of Si₂CN₄(100), with [021] along [01-3], in 101.1 Å² and 267 atoms; the film is strained by −0.4% and −1.9% in the plane and +2.1% along its normal", "values": {"electron_barrier_eV": 3.28, "hole_barrier_eV": 2.49, "work_of_separation_J_per_m2": 1.67, "shortest_distance_across_A": 1.86, "interface_dipole_eV": -0.57}, "standard_errors": {"work_of_separation_J_per_m2": 0.1, "electron_barrier_eV": 0.05, "hole_barrier_eV": 0.05, "interface_dipole_eV": 0.21, "shortest_distance_across_A": 0.03}, "definitions": {"electron_barrier_eV": "The substrate's conduction edge less the Fermi level.", "hole_barrier_eV": "The Fermi level less the substrate's valence edge.", "work_of_separation_J_per_m2": "The energy to part the interface into two relaxed slabs, with the film still strained.", "shortest_distance_across_A": "The shortest distance between an atom of the substrate and one of the film.", "interface_dipole_eV": "How far joining raises the film's levels against the substrate's, from where a common vacuum level puts them.", "standard_errors": "Rough allowances for tied endings, a field in a slab, charge in r²SCAN's bands or a semimetal's gap on the k-mesh. They aren't statistical, and leave out the method's own error."}, "search": ["the learned potential PET-MAD, with D3's dispersion, relaxed 48 placings of 3 pairs of endings, and has a work of separation of 1.87 J/m² for this one", "Si₂CN₄ ends, before relaxing and in one cell of its face, in SiN, CN₂ at 0.7 Å, SiN at 1.3 Å, SiN at 2.8 Å", "Ni₂Si ends, before relaxing and in one cell of its face, in Ni, Ni at 0.4 Å, NiSi at 1.1 Å, NiSi at 1.7 Å"], "other_endings": ["in the same DFT with Ni₂Si ending in NiSi, NiSi at 0.7 Å, Ni at 1.4 Å, Ni at 1.8 Å, which ranks 0.06 J/m² behind: electron barrier 3.08 eV, hole barrier 2.69 eV, dipole −0.30 eV and work of separation 1.62 J/m², with a bare work function of 4.70 eV for Ni₂Si and Si–N nearest across (its joined cell's furthest atom, of N, moved 0.82 Å)", "in the same DFT with Ni₂Si ending in Ni, NiSi at 0.7 Å, NiSi at 1.3 Å, Ni at 2.0 Å, which ranks 0.09 J/m² behind: electron barrier 3.17 eV, hole barrier 2.60 eV, dipole −0.16 eV and work of separation 1.47 J/m², with a bare work function of 4.93 eV for Ni₂Si and Si–N nearest across (its joined cell's furthest atom, of Si, moved 0.64 Å)", "another pair of endings ties with the first, in this ranking or in the potential's alone, so its values could have come first"], "bonding": "shortest distance across 1.86 Å (Si–N, the film's atom first); contacts within 1.17 times their covalent radii and 0.7 Å of both atoms' shortest: Si–N 1.0 per nm² at 1.86 Å, Ni–N 6.9 per nm² at 1.87–2.14 Å, Ni–Si 3.0 per nm² at 2.20–2.31 Å, Ni–C 1.0 per nm² at 2.24 Å", "structure": {"cell_A": [[7.253, 6.968, 0.0], [-7.253, 6.968, 0.0], [0.0, 0.0, 44.8]], "symbols": "N Si N C N Si N N Si N C N Si N N Si N C N Si N N Si N C N Si N N Si N C N Si N N Si N C N Si N N Si N C N Si N N Si N C N Si N N Si N C N Si N N Si N C N Si N N Si N C N Si N N Si N C N Si N N Si N C N Si N N Si N C N Si N N Si N C N Si N N Si N C N Si N N Si N C N Si N N Si N C N Si N N Si N C N Si N N Si N C N Si N N Si N C N Si N Ni Si Si Ni Ni Ni Ni Si Si Ni Ni Ni Ni Si Si Ni Ni Ni Ni Si Si Ni Ni Ni Ni Si Si Ni Ni Ni Ni Si Si Ni Ni Ni Ni Si Si Ni Ni Ni Ni Si Si Ni Ni Ni Ni Si Si Ni Ni Ni Ni Si Si Ni Ni Ni Ni Si Si Ni Ni Ni Ni Si Si Ni Ni Ni Ni Si Si Ni Ni Ni Ni Si Si Ni Ni Ni Ni Si Si Ni Ni Ni Ni Si Si Ni Ni Ni Ni Si Si Ni Ni Ni Ni Si Si Ni Ni Ni Ni Si Si Ni Ni Ni Ni Si Si Ni Ni Ni", "substrate_atoms": 147, "positions_from_the_learned_potential_A": [[1.68, 9.65, 7.22], [0.19, 9.3, 7.71], [-0.53, 7.8, 7.64], [-0.29, 6.6, 7.68], [-4.99, 5.42, 7.71], [2.4, 10.76, 8.24], [-0.75, 10.46, 8.51], [1.68, 10.71, 9.85], [0.0, 11.07, 9.97], [-0.27, 12.73, 10.15], [2.2, 6.93, 10.45], [2.19, 8.1, 10.74], [2.42, 9.76, 11.08], [-0.75, 10.16, 11.24], [1.68, 10.14, 12.59], [0.01, 9.78, 12.74], [-0.27, 8.16, 13.13], [-0.24, 6.97, 13.27], [-5.11, 5.77, 13.41], [2.42, 11.12, 13.79], [-0.74, 10.77, 13.95], [1.68, 10.77, 15.31], [0.01, 11.12, 15.47], [-0.27, 12.74, 15.85], [2.18, 6.97, 15.99], [2.14, 8.16, 16.13], [2.42, 9.78, 16.52], [-0.74, 10.14, 16.67], [1.68, 10.14, 18.04], [0.01, 9.78, 18.19], [-0.27, 8.16, 18.57], [-0.24, 6.97, 18.72], [-5.11, 5.77, 18.86], [2.42, 11.12, 19.24], [-0.74, 10.77, 19.4], [1.7, 10.73, 20.77], [0.01, 11.03, 20.93], [-0.28, 12.62, 21.45], [2.19, 6.85, 21.39], [2.18, 8.05, 21.34], [2.44, 9.63, 21.88], [-0.72, 9.92, 22.02], [1.64, 9.83, 23.43], [-0.04, 9.42, 23.52], [-0.11, 7.66, 23.61], [0.21, 6.59, 24.03], [-5.49, 5.49, 24.46], [2.34, 10.82, 24.63], [-0.84, 10.22, 24.74], [-3.15, 9.65, 7.22], [-4.64, 9.3, 7.71], [-5.37, 7.8, 7.64], [-5.12, 6.6, 7.68], [4.68, 5.42, 7.71], [-2.44, 10.76, 8.24], [1.66, 3.5, 8.51], [-3.16, 10.71, 9.85], [2.42, 4.1, 9.97], [2.15, 5.76, 10.15], [-2.63, 6.93, 10.45], [-2.65, 8.1, 10.74], [-2.41, 9.76, 11.08], [1.67, 3.19, 11.24], [-3.15, 10.14, 12.59], [2.42, 2.82, 12.74], [-5.11, 8.16, 13.13], [-5.08, 6.97, 13.27], [4.56, 5.77, 13.41], [-2.41, 11.12, 13.79], [1.68, 3.8, 13.95], [-3.15, 10.77, 15.31], [2.42, 4.15, 15.47], [2.14, 5.77, 15.85], [-2.66, 6.97, 15.99], [-2.69, 8.16, 16.13], [-2.41, 9.78, 16.52], [1.68, 3.17, 16.67], [-3.15, 10.14, 18.04], [2.42, 2.82, 18.19], [-5.11, 8.16, 18.57], [-5.08, 6.97, 18.72], [4.56, 5.77, 18.86], [-2.41, 11.12, 19.24], [1.68, 3.8, 19.4], [-3.15, 10.74, 20.75], [2.42, 4.07, 20.93], [2.12, 5.65, 21.45], [-2.66, 6.86, 21.37], [-2.7, 8.06, 21.3], [-2.4, 9.64, 21.84], [1.67, 3.0, 22.08], [-3.18, 9.88, 23.37], [-4.78, 9.34, 23.46], [-4.9, 7.6, 23.41], [-5.16, 6.57, 23.94], [4.8, 5.55, 24.42], [-2.45, 10.74, 24.7], [1.71, 2.89, 24.92], [-0.73, 2.68, 7.22], [-2.22, 2.33, 7.71], [4.3, 7.8, 7.64], [4.55, 6.6, 7.68], [-0.15, 5.42, 7.71], [-0.02, 3.79, 8.24], [-3.17, 3.5, 8.51], [-0.74, 3.74, 9.85], [-2.42, 4.1, 9.97], [-2.69, 5.76, 10.15], [7.04, 6.93, 10.45], [-0.23, 1.13, 10.74], [0.0, 2.79, 11.08], [-3.16, 3.19, 11.24], [-0.74, 3.17, 12.59], [-2.41, 2.82, 12.74], [4.56, 8.16, 13.13], [4.59, 6.97, 13.27], [-0.27, 5.77, 13.41], [0.01, 4.15, 13.79], [-3.15, 3.8, 13.95], [-0.74, 3.8, 15.31], [-2.41, 4.15, 15.47], [-2.69, 5.77, 15.85], [7.01, 6.97, 15.99], [-0.27, 1.2, 16.13], [0.01, 2.82, 16.52], [-3.15, 3.17, 16.67], [-0.74, 3.17, 18.04], [-2.41, 2.82, 18.19], [4.56, 8.16, 18.57], [4.59, 6.97, 18.72], [-0.27, 5.77, 18.86], [0.01, 4.15, 19.24], [-3.15, 3.8, 19.4], [-0.74, 3.76, 20.76], [-2.42, 4.08, 20.92], [-2.7, 5.66, 21.45], [6.99, 6.86, 21.46], [-0.31, 1.09, 21.5], [-0.01, 2.71, 21.91], [4.11, 9.98, 22.08], [-0.73, 3.06, 23.46], [-2.4, 2.64, 23.6], [4.64, 7.91, 23.8], [4.72, 6.75, 24.13], [0.6, 5.49, 24.48], [0.16, 3.78, 24.78], [-3.21, 3.65, 24.75], [-2.36, 4.09, 37.58], [4.9, 8.79, 37.51], [3.08, 5.27, 37.11], [3.08, 7.55, 36.98], [3.08, 9.91, 36.39], [4.9, 6.1, 35.98], [4.9, 8.5, 35.22], [-2.36, 3.82, 35.23], [3.08, 7.29, 34.7], [3.08, 5.01, 34.59], [3.08, 9.56, 33.88], [4.89, 6.59, 33.47], [-2.36, 4.14, 32.92], [4.9, 8.85, 32.65], [3.08, 5.36, 32.31], [3.08, 7.62, 32.06], [3.04, 10.08, 31.46], [4.89, 6.03, 31.03], [4.88, 8.5, 30.4], [-2.35, 3.82, 30.42], [3.06, 7.29, 29.77], [3.08, 5.03, 29.57], [3.0, 9.5, 29.0], [4.94, 6.59, 28.62], [-2.4, 4.02, 28.22], [4.91, 8.78, 27.57], [3.05, 5.35, 27.23], [3.06, 7.6, 27.36], [3.15, 10.11, 26.56], [4.93, 6.25, 26.29], [1.27, 4.09, 37.58], [1.27, 1.82, 37.51], [-0.54, 12.24, 37.11], [-0.54, 0.58, 36.98], [-0.54, 2.94, 36.39], [-5.98, 6.1, 35.98], [1.27, 1.53, 35.22], [1.27, 3.82, 35.23], [6.71, 7.29, 34.7], [-0.54, 11.98, 34.59], [-0.55, 2.59, 33.88], [-5.98, 6.59, 33.47], [1.27, 4.14, 32.92], [1.27, 1.88, 32.65], [-0.54, 12.33, 32.31], [-0.54, 0.65, 32.06], [-0.49, 3.12, 31.48], [-6.0, 6.03, 31.05], [1.3, 1.52, 30.43], [1.29, 3.77, 30.14], [6.75, 7.32, 29.77], [-0.55, 11.99, 29.59], [-0.52, 2.56, 29.07], [-5.97, 6.49, 28.64], [1.29, 4.04, 27.88], [1.27, 2.0, 26.5], [-0.49, 12.35, 27.28], [-0.41, 0.73, 27.31], [-0.68, 3.19, 26.71], [-5.93, 6.25, 26.25], [1.27, 11.05, 37.58], [1.27, 8.79, 37.51], [-0.54, 5.27, 37.11], [-0.54, 7.55, 36.98], [-0.54, 9.91, 36.39], [1.27, 6.1, 35.98], [1.27, 8.5, 35.22], [1.27, 10.79, 35.23], [-0.54, 7.29, 34.7], [-0.54, 5.01, 34.59], [-0.55, 9.56, 33.88], [1.27, 6.59, 33.47], [1.27, 11.11, 32.92], [1.27, 8.85, 32.65], [-0.54, 5.36, 32.31], [-0.54, 7.62, 32.06], [-0.56, 10.1, 31.44], [1.27, 6.0, 31.04], [1.24, 8.47, 30.43], [1.25, 10.75, 30.19], [-0.56, 7.29, 29.74], [-0.55, 5.01, 29.65], [-0.52, 9.55, 28.96], [1.26, 6.49, 28.61], [1.31, 11.09, 27.93], [1.3, 8.9, 27.16], [-0.59, 5.36, 27.36], [-0.54, 7.64, 27.35], [-0.54, 10.06, 26.57], [1.21, 6.24, 26.24], [-2.36, 11.05, 37.58], [-2.36, 8.79, 37.51], [-4.17, 5.27, 37.11], [-4.17, 7.55, 36.98], [-4.17, 9.91, 36.39], [-2.36, 6.1, 35.98], [-2.36, 8.5, 35.22], [-2.36, 10.79, 35.23], [-4.17, 7.29, 34.7], [-4.17, 5.01, 34.59], [-4.17, 9.56, 33.88], [-2.36, 6.59, 33.47], [-2.36, 11.11, 32.92], [-2.36, 8.85, 32.65], [-4.17, 5.36, 32.31], [-4.17, 7.62, 32.06], [3.09, 3.14, 31.44], [-2.36, 6.09, 31.03], [-2.35, 8.51, 30.4], [-2.36, 10.77, 30.16], [-4.16, 7.33, 29.72], [-4.17, 5.02, 29.68], [-4.13, 9.58, 28.95], [-2.39, 6.53, 28.47], [-2.36, 11.14, 27.91], [-2.38, 8.9, 27.44], [-4.11, 5.4, 27.37], [-4.27, 7.73, 27.33], [3.25, 3.24, 26.34], [-2.36, 4.84, 25.97]], "relaxed_positions_A": [[1.68, 9.65, 7.22], [0.19, 9.3, 7.71], [-0.53, 7.8, 7.64], [-0.29, 6.6, 7.68], [-4.99, 5.42, 7.71], [2.4, 10.76, 8.24], [-0.75, 10.46, 8.51], [1.68, 10.71, 9.85], [0.0, 11.07, 9.97], [-0.27, 12.73, 10.15], [2.2, 6.93, 10.45], [2.19, 8.1, 10.74], [2.42, 9.76, 11.08], [-0.75, 10.16, 11.24], [1.68, 10.14, 12.59], [0.01, 9.78, 12.74], [-0.27, 8.16, 13.13], [-0.24, 6.97, 13.27], [-5.11, 5.77, 13.41], [2.42, 11.12, 13.79], [-0.74, 10.77, 13.95], [1.68, 10.77, 15.31], [0.01, 11.12, 15.47], [-0.27, 12.74, 15.85], [2.18, 6.97, 15.99], [2.14, 8.16, 16.13], [2.42, 9.78, 16.52], [-0.74, 10.14, 16.67], [1.68, 10.14, 18.04], [0.01, 9.78, 18.19], [-0.27, 8.16, 18.57], [-0.24, 6.97, 18.72], [-5.11, 5.77, 18.86], [2.42, 11.12, 19.24], [-0.74, 10.77, 19.4], [1.7, 10.74, 20.77], [0.01, 11.04, 20.93], [-0.3, 12.64, 21.43], [2.18, 6.88, 21.37], [2.2, 8.08, 21.32], [2.44, 9.65, 21.89], [-0.72, 9.93, 22.02], [1.64, 9.84, 23.43], [-0.04, 9.41, 23.52], [-0.11, 7.66, 23.58], [0.24, 6.6, 24.03], [-5.5, 5.51, 24.45], [2.32, 10.83, 24.65], [-0.85, 10.2, 24.75], [-3.15, 9.65, 7.22], [-4.64, 9.3, 7.71], [-5.37, 7.8, 7.64], [-5.12, 6.6, 7.68], [4.68, 5.42, 7.71], [-2.44, 10.76, 8.24], [1.66, 3.5, 8.51], [-3.16, 10.71, 9.85], [2.42, 4.1, 9.97], [2.15, 5.76, 10.15], [-2.63, 6.93, 10.45], [-2.65, 8.1, 10.74], [-2.41, 9.76, 11.08], [1.67, 3.19, 11.24], [-3.15, 10.14, 12.59], [2.42, 2.82, 12.74], [-5.11, 8.16, 13.13], [-5.08, 6.97, 13.27], [4.56, 5.77, 13.41], [-2.41, 11.12, 13.79], [1.68, 3.8, 13.95], [-3.15, 10.77, 15.31], [2.42, 4.15, 15.47], [2.14, 5.77, 15.85], [-2.66, 6.97, 15.99], [-2.69, 8.16, 16.13], [-2.41, 9.78, 16.52], [1.68, 3.17, 16.67], [-3.15, 10.14, 18.04], [2.42, 2.82, 18.19], [-5.11, 8.16, 18.57], [-5.08, 6.97, 18.72], [4.56, 5.77, 18.86], [-2.41, 11.12, 19.24], [1.68, 3.8, 19.4], [-3.16, 10.75, 20.75], [2.41, 4.08, 20.93], [2.1, 5.67, 21.42], [-2.67, 6.88, 21.35], [-2.7, 8.08, 21.27], [-2.4, 9.66, 21.84], [1.67, 3.02, 22.08], [-3.18, 9.89, 23.36], [-4.78, 9.33, 23.45], [-4.91, 7.61, 23.37], [-5.18, 6.58, 23.93], [4.83, 5.56, 24.4], [-2.46, 10.75, 24.71], [1.72, 2.88, 24.91], [-0.73, 2.68, 7.22], [-2.22, 2.33, 7.71], [4.3, 7.8, 7.64], [4.55, 6.6, 7.68], [-0.15, 5.42, 7.71], [-0.02, 3.79, 8.24], [-3.17, 3.5, 8.51], [-0.74, 3.74, 9.85], [-2.42, 4.1, 9.97], [-2.69, 5.76, 10.15], [7.04, 6.93, 10.45], [-0.23, 1.13, 10.74], [0.0, 2.79, 11.08], [-3.16, 3.19, 11.24], [-0.74, 3.17, 12.59], [-2.41, 2.82, 12.74], [4.56, 8.16, 13.13], [4.59, 6.97, 13.27], [-0.27, 5.77, 13.41], [0.01, 4.15, 13.79], [-3.15, 3.8, 13.95], [-0.74, 3.8, 15.31], [-2.41, 4.15, 15.47], [-2.69, 5.77, 15.85], [7.01, 6.97, 15.99], [-0.27, 1.2, 16.13], [0.01, 2.82, 16.52], [-3.15, 3.17, 16.67], [-0.74, 3.17, 18.04], [-2.41, 2.82, 18.19], [4.56, 8.16, 18.57], [4.59, 6.97, 18.72], [-0.27, 5.77, 18.86], [0.01, 4.15, 19.24], [-3.15, 3.8, 19.4], [-0.74, 3.77, 20.76], [-2.42, 4.09, 20.93], [-2.72, 5.68, 21.43], [6.97, 6.88, 21.45], [-0.32, 1.11, 21.49], [-0.02, 2.73, 21.92], [4.11, 10.01, 22.09], [-0.73, 3.07, 23.46], [-2.41, 2.65, 23.61], [4.62, 7.92, 23.78], [4.73, 6.77, 24.13], [0.63, 5.5, 24.47], [0.16, 3.79, 24.79], [-3.22, 3.67, 24.76], [-2.35, 4.07, 37.65], [4.9, 8.78, 37.58], [3.08, 5.25, 37.18], [3.08, 7.53, 37.04], [3.08, 9.89, 36.46], [4.9, 6.09, 36.05], [4.9, 8.48, 35.28], [-2.35, 3.8, 35.3], [3.09, 7.27, 34.77], [3.09, 4.99, 34.66], [3.08, 9.55, 33.95], [4.9, 6.58, 33.54], [-2.35, 4.13, 32.98], [4.9, 8.83, 32.72], [3.09, 5.35, 32.38], [3.08, 7.6, 32.13], [3.04, 10.1, 31.5], [4.9, 5.95, 31.07], [4.89, 8.44, 30.49], [-2.35, 3.74, 30.37], [3.06, 7.27, 29.83], [3.09, 5.01, 29.58], [3.02, 9.47, 29.02], [4.94, 6.59, 28.64], [-2.4, 4.02, 28.2], [4.92, 8.76, 27.52], [3.06, 5.35, 27.27], [3.06, 7.59, 27.4], [3.13, 10.11, 26.57], [4.93, 6.25, 26.3], [1.27, 4.07, 37.65], [1.27, 1.81, 37.58], [-0.54, 12.22, 37.18], [-0.54, 0.56, 37.04], [-0.54, 2.93, 36.46], [-5.98, 6.09, 36.05], [1.27, 1.52, 35.28], [1.27, 3.8, 35.3], [6.71, 7.27, 34.77], [-0.54, 11.96, 34.66], [-0.54, 2.58, 33.95], [-5.98, 6.58, 33.54], [1.27, 4.13, 32.98], [1.27, 1.86, 32.72], [-0.54, 12.32, 32.38], [-0.54, 0.64, 32.13], [-0.49, 3.14, 31.51], [-5.99, 5.96, 31.08], [1.3, 1.49, 30.48], [1.29, 3.73, 30.12], [6.75, 7.28, 29.82], [-0.55, 11.96, 29.59], [-0.55, 2.53, 29.1], [-5.97, 6.48, 28.65], [1.3, 4.02, 27.9], [1.26, 1.99, 26.48], [-0.5, 12.35, 27.3], [-0.41, 0.73, 27.35], [-0.67, 3.18, 26.73], [-5.93, 6.28, 26.26], [1.27, 11.04, 37.65], [1.27, 8.78, 37.58], [-0.54, 5.25, 37.18], [-0.54, 7.53, 37.04], [-0.54, 9.89, 36.46], [1.27, 6.09, 36.05], [1.27, 8.48, 35.28], [1.27, 10.77, 35.3], [-0.54, 7.27, 34.77], [-0.54, 4.99, 34.66], [-0.54, 9.55, 33.95], [1.27, 6.58, 33.54], [1.27, 11.1, 32.98], [1.27, 8.83, 32.72], [-0.54, 5.35, 32.38], [-0.54, 7.6, 32.13], [-0.55, 10.12, 31.47], [1.28, 5.94, 31.07], [1.25, 8.44, 30.5], [1.26, 10.7, 30.16], [-0.56, 7.27, 29.79], [-0.55, 4.98, 29.64], [-0.54, 9.5, 28.99], [1.25, 6.5, 28.63], [1.3, 11.07, 27.93], [1.3, 8.86, 27.18], [-0.56, 5.34, 27.36], [-0.54, 7.62, 27.36], [-0.52, 10.04, 26.58], [1.25, 6.25, 26.25], [-2.35, 11.04, 37.65], [-2.35, 8.78, 37.58], [-4.17, 5.25, 37.18], [-4.17, 7.53, 37.04], [-4.17, 9.89, 36.46], [-2.35, 6.09, 36.05], [-2.35, 8.48, 35.28], [-2.35, 10.77, 35.3], [-4.17, 7.27, 34.77], [-4.17, 4.99, 34.66], [-4.17, 9.55, 33.95], [-2.35, 6.58, 33.54], [-2.35, 11.1, 32.98], [-2.35, 8.83, 32.72], [-4.17, 5.35, 32.38], [-4.17, 7.6, 32.13], [3.08, 3.16, 31.47], [-2.35, 6.01, 31.06], [-2.35, 8.46, 30.48], [-2.36, 10.71, 30.16], [-4.16, 7.3, 29.79], [-4.16, 4.99, 29.68], [-4.12, 9.53, 28.99], [-2.4, 6.53, 28.47], [-2.35, 11.11, 27.92], [-2.38, 8.87, 27.43], [-4.14, 5.4, 27.38], [-4.29, 7.74, 27.36], [3.25, 3.24, 26.36], [-2.37, 4.9, 25.99]], "largest_force_eV_per_A": 0.069}, "notes_on_the_results": {"warnings": ["The joined cell has rearranged, moving an atom of Si in Ni₂Si by 1.2 Å, and another search could end elsewhere."]}, "run_times": ["structure search with the learned potential PET-MAD and D3 (267 atoms): 1,387 s on 16 vCPUs (AMD EPYC).", "r²SCAN+rVV10 potentials and edges of a bulk crystal in our DFT code (14 atoms): 5 s on 16 vCPUs (AMD EPYC).", "HSE06 band edges of a bulk crystal in our DFT code (14 atoms): 16 s on 16 vCPUs (AMD EPYC).", "r²SCAN+rVV10 relaxation of a slab in our DFT code, 7 runs (120 to 267 atoms): 85 to 713 s each on 16 vCPUs (AMD EPYC, Intel Xeon).", "r²SCAN+rVV10 single point of a slab in our DFT code, 3 runs (267 atoms): 291 to 322 s each on 60 vCPUs (Intel Xeon).", "r²SCAN+rVV10 single point of a slab in our DFT code, 4 runs (120 to 147 atoms): 97 to 229 s each on 16 vCPUs (AMD EPYC, Intel Xeon)."]}